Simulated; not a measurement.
{"material": "P-3m1 SiTe₂(0001) on Cm AlGa₃N₄(010) [wurtzite (11-20)]", "family": "metals on semiconductors and insulators", "design": {"substrate": "AlGa3N4", "film": "SiTe2", "fit": 1}, "method": "One abrupt interface between two stoichiometric slabs in vacuum, at 0 K, with the film strained to the substrate. Indices are on the axes of each space group's standard setting. Each crystal was relaxed beforehand in r²SCAN+rVV10 in VASP. The learned potential PET-MAD ranked its faces and endings, and with D3 chose the arrangement, and but for magnetic metals and some other magnets set the film's thinning and inner displacements and each slab's far face, which DFT holds as they are. r²SCAN+rVV10 in our DFT code (PAW, 480 eV, dipole correction) relaxed up to 6 Å on each side of the interface, and the same atoms of each slab alone, for up to three pairs of endings. The values are those of the pair with the highest work of separation less the cost of its two cuts, which is the potential's less what the bare slabs gain in DFT. Band edges are those of the unstrained bulk crystals in HSE06, plus any spin–orbit shift from r²SCAN in VASP, lined up by the atoms' potentials in each slab's middle, and followed to the interface along any field there.", "check_against_measurements": {"summary": "The barriers were compared with published measurements on 249 pairs, whatever face was measured and with a pair's two barriers related by its measured gap, and were 0.45 eV off for electrons and 0.53 for holes (root mean square), with the largest misses on wide gaps. Their differences between two substrates under one metal beat predicting none, though for electrons only narrowly without the gaps of over 5 eV, but those between two metals on one substrate didn't: they were 0.44 eV off against 0.38, though 70% of those measured at 0.2 eV or more had the right sign. The works were compared with those of 62 pairs, mostly from liquid drops on ceramics or glass and then raised by 28% (the median by which the solid metals' calculated surface energies exceed their liquids' measured surface tensions), and were 0.76 J/m² too high on average, most of all on nitrides, SiC and diamond, and their differences were worse than predicting none (1.04 against 0.54 J/m²). The dipole is unchecked. Where two metals' barriers were calculated to differ by 0.65 eV or more, the measured difference was typically a third of that, so a ranking of metals is the calculation's, and may not hold in real contacts. The 25 electron barriers that were calculated at 0.6 eV or less, with 1.5 eV or more for holes, were 0.5 eV too low on average. About a fifth of the library was added after this comparison: most of its magnets, ordered alloys and semimetals, every crystal of over 24 atoms, and those with Pr, Nd or a noble gas. Eleven electron barriers with those metals, seven of them Cr's, were then 0.77 eV off, or 0.43 without Cr on BN, which was 2.2 eV too low. Three more were stopped unfinished.", "properties": {"electron barrier": {"bar": "missed, with an error in a change of substrate of 0.63 eV, against a bar of 0.40 and 1.31 for predicting no change", "least_change_taken_as_resolved": "0.65 eV"}, "hole barrier": {"bar": "missed, with an error in a change of substrate of 0.80 eV, against a bar of 0.40 and 1.71 for predicting no change", "least_change_taken_as_resolved": "0.8 eV"}}, "failed": {"a barrier's change between two metals on one substrate": "an error of 0.44 eV, against a bar of 0.40 and 0.38 for predicting no change", "work of separation": "an error in a change of 1.04 J/m², against a bar of 0.45 and 0.54 for predicting no change"}}, "known_limit": "Against measurements of liquid metals on crystals with a gap, this method's works of separation did worse than predicting no change. They are those of ideal, clean faces, and can be many times the measured ones, above all on diamond, SiC and nitrides. Our DFT code often warns that a k-mesh, which is shifted off Γ, lacks the crystal's symmetry. For 107 bulk crystals with that warning, the HSE06 gaps were within 0.1 eV of VASP's. Its effect on the slabs is untested.", "warnings": ["AlGa₃N₄ is a small ordered cell, which stands for a crystal whose mixed atoms are usually disordered. Its gap and band edges may differ from a random one's by a few tenths of an eV.", "Nothing tests how far the two crystals would react in time, or whether this interface could be grown. Other faces, endings or oxygen contents can give very different values."], "substrate": {"formula": "AlGa3N4", "space_group": "Cm", "lattice_lengths_A": [11.642, 3.161, 5.475], "face": "(010)", "cells_in_the_ending": 1, "outer_planes_before_relaxing": "AlGa₃N₄, AlGa₃N₄ at 1.6 Å", "on_the_relaxed_bare_face": "each element's outermost atom lies at a depth of 0.0 Å for N, 0.2 Å for Ga and 0.3 Å for Al", "hse06_gap_eV": 3.73, "r2scan_rvv10_gap_without_spin_orbit_coupling_eV": 2.87, "spin_orbit_coupling_included": true, "bare_ionisation_energy_eV": 6.68, "bare_electron_affinity_eV": 2.95}, "film": {"formula": "SiTe2", "space_group": "P-3m1", "lattice_lengths_A": [3.786, 3.786, 6.783], "face": "(0001)", "cells_in_the_ending": 1, "outer_planes_before_relaxing": "Te, Si at 1.6 Å", "on_the_relaxed_bare_face": "each element's outermost atom lies at a depth of 0.0 Å for Te and 1.6 Å for Si", "note": "The lattice lengths are the unstrained crystal's, and the bare levels the strained film's.", "bare_work_function_eV": 5.02}, "fit": "9 cells of SiTe₂(0001) on 2 of AlGa₃N₄(010), with [2-1-10] along [001], in 112.5 Å² and 246 atoms; the film is strained by +4.5% and −3.6% in the plane and +0.3% along its normal", "values": {"electron_barrier_eV": 2.5, "hole_barrier_eV": 1.23, "work_of_separation_J_per_m2": 0.34, "shortest_distance_across_A": 2.91, "interface_dipole_eV": -0.43}, "standard_errors": {}, "definitions": {"electron_barrier_eV": "The substrate's conduction edge less the Fermi level.", "hole_barrier_eV": "The Fermi level less the substrate's valence edge.", "work_of_separation_J_per_m2": "The energy to part the interface into two relaxed slabs, with the film still strained.", "shortest_distance_across_A": "The shortest distance between an atom of the substrate and one of the film.", "interface_dipole_eV": "How far joining raises the film's levels against the substrate's, from where a common vacuum level puts them."}, "search": ["the learned potential PET-MAD, with D3's dispersion, relaxed 32 placings, and has a work of separation of 0.39 J/m² for this one", "AlGa₃N₄ ends, before relaxing and in one cell of its face, in AlGa₃N₄, AlGa₃N₄ at 1.6 Å", "SiTe₂ ends, before relaxing and in one cell of its face, in Te, Si at 1.6 Å", "AlGa₃N₄'s indices are on its ordered cell's axes, and its (010) is the (11-20) face of its parent wurtzite"], "other_endings": [], "bonding": "shortest distance across 2.91 Å (Te–Ga, the film's atom first); contacts within 1.17 times their covalent radii and 0.7 Å of both atoms' shortest: Te–Ga 0.9 per nm² at 2.91 Å, Te–Al 0.9 per nm² at 2.97 Å", "structure": {"cell_A": [[-10.951, 0.0, 0.0], [-5.476, -10.274, 0.0], [0.0, 0.0, 43.2]], "symbols": "Ga Ga Ga Al N N N N Ga Ga Ga Al N N N N Ga Ga Ga Al N N N N Ga Ga Ga Al N N N N Ga Ga Ga Al N N N N Ga Ga Ga Al N N N N Ga Ga Ga Al N N N N Ga Ga Ga Al N N N N Ga Ga Ga Al N N N N Ga Ga Ga Al N N N N Ga Ga Ga Al N N N N Ga Ga Ga Al N N N N Ga Ga Ga Al N N N N Ga Ga Ga Al N N N N Ga Ga Ga Al N N N N Ga Ga Ga Al N N N N Ga Ga Ga Al N N N N Ga Ga Ga Al N N N N Ga Ga Ga Al N N N N Ga Ga Ga Al N N N N Ga Ga Ga Al N N N N Ga Ga Ga Al N N N N Ga Ga Ga Al N N N N Ga Ga Ga Al N N N N Te Si Te Te Si Te Te Si Te Te Si Te Te Si Te Te Si Te Te Si Te Te Si Te Te Si Te Te Si Te Te Si Te Te Si Te Te Si Te Te Si Te Te Si Te Te Si Te Te Si Te Te Si Te", "substrate_atoms": 192, "positions_from_the_learned_potential_A": [[-8.41, -5.25, 6.85], [-9.87, -7.83, 6.86], [-2.92, -0.1, 6.85], [-9.86, -2.66, 6.88], [-8.2, -7.06, 6.71], [-10.07, -9.63, 6.6], [-8.24, -1.91, 6.66], [-10.05, -4.42, 6.64], [-10.98, -10.27, 8.17], [-7.28, -2.55, 8.18], [-10.97, -5.12, 8.17], [-7.29, -7.69, 8.2], [-10.92, -1.95, 8.23], [-7.3, -4.49, 8.21], [-5.52, -7.07, 8.22], [-7.31, -9.58, 8.21], [-8.22, -5.14, 9.82], [-10.03, -7.69, 9.83], [-8.21, -10.26, 9.83], [-10.03, -2.56, 9.83], [-8.17, -7.1, 9.81], [-10.05, -9.64, 9.79], [-8.24, -1.94, 9.8], [-10.04, -4.46, 9.79], [-5.48, -0.0, 11.38], [-7.3, -2.56, 11.38], [-10.94, -5.12, 11.38], [-7.3, -7.69, 11.38], [-10.91, -1.96, 11.38], [-7.3, -4.5, 11.38], [-5.51, -7.07, 11.38], [-7.29, -9.58, 11.38], [-8.21, -5.14, 12.96], [-10.04, -7.69, 12.96], [-8.2, -10.25, 12.96], [-10.04, -2.55, 12.96], [-8.17, -7.1, 12.96], [-10.04, -9.64, 12.96], [-8.25, -1.93, 12.96], [-10.03, -4.45, 12.96], [-5.48, -0.0, 14.54], [-7.3, -2.56, 14.54], [-10.94, -5.12, 14.54], [-7.3, -7.69, 14.54], [-10.91, -1.96, 14.54], [-7.3, -4.5, 14.54], [-5.51, -7.07, 14.54], [-7.29, -9.58, 14.54], [-8.21, -5.14, 16.12], [-10.04, -7.69, 16.12], [-8.2, -10.25, 16.12], [-10.04, -2.55, 16.12], [-8.17, -7.1, 16.12], [-10.04, -9.64, 16.12], [-8.25, -1.93, 16.12], [-10.03, -4.45, 16.12], [-5.48, -0.0, 17.71], [-7.3, -2.56, 17.71], [-10.94, -5.12, 17.71], [-7.3, -7.69, 17.71], [-10.91, -1.96, 17.71], [-7.3, -4.5, 17.71], [-5.51, -7.07, 17.71], [-7.29, -9.58, 17.71], [-8.22, -5.14, 19.29], [-10.03, -7.69, 19.28], [-8.21, -10.25, 19.28], [-10.03, -2.55, 19.28], [-8.17, -7.09, 19.28], [-10.04, -9.63, 19.28], [-8.25, -1.93, 19.27], [-10.03, -4.45, 19.29], [-10.96, -10.27, 20.87], [-7.29, -2.54, 20.84], [-10.95, -5.12, 20.86], [-7.29, -7.69, 20.85], [-10.91, -1.95, 20.84], [-7.3, -4.49, 20.86], [-5.5, -7.07, 20.86], [-7.3, -9.59, 20.86], [-8.25, -5.13, 22.46], [-10.01, -7.68, 22.46], [-8.22, -10.24, 22.47], [-10.03, -2.53, 22.44], [-8.17, -7.08, 22.43], [-10.03, -9.62, 22.46], [-8.26, -1.9, 22.43], [-10.03, -4.42, 22.45], [-5.57, -0.05, 23.96], [-7.16, -2.65, 23.79], [-11.01, -5.16, 23.95], [-7.2, -7.75, 23.89], [-10.95, -1.92, 23.92], [-7.36, -4.47, 24.02], [-5.53, -7.03, 23.99], [-7.31, -9.55, 23.97], [-2.94, -5.25, 6.85], [-4.39, -7.83, 6.86], [-8.39, -0.1, 6.85], [-4.38, -2.66, 6.88], [-13.67, -7.06, 6.71], [-15.55, -9.63, 6.6], [-2.76, -1.91, 6.66], [-4.57, -4.42, 6.64], [-5.5, -10.27, 8.17], [-1.81, -2.55, 8.18], [-5.49, -5.12, 8.17], [-12.76, -7.69, 8.2], [-5.44, -1.95, 8.23], [-12.78, -4.49, 8.21], [-10.99, -7.07, 8.22], [-12.78, -9.58, 8.21], [-2.75, -5.14, 9.82], [-4.56, -7.69, 9.83], [-13.69, -10.26, 9.83], [-4.55, -2.56, 9.83], [-13.64, -7.1, 9.81], [-15.53, -9.64, 9.79], [-2.76, -1.94, 9.8], [-4.57, -4.46, 9.79], [-10.95, -0.0, 11.38], [-1.82, -2.56, 11.38], [-5.47, -5.12, 11.38], [-12.77, -7.69, 11.38], [-5.43, -1.96, 11.38], [-12.78, -4.5, 11.38], [-10.99, -7.07, 11.38], [-12.77, -9.58, 11.38], [-13.69, -5.14, 12.96], [-4.56, -7.69, 12.96], [-13.68, -10.25, 12.96], [-4.56, -2.55, 12.96], [-13.65, -7.1, 12.96], [-15.51, -9.64, 12.96], [-2.77, -1.93, 12.96], [-4.56, -4.45, 12.96], [-10.95, -0.0, 14.54], [-1.82, -2.56, 14.54], [-5.47, -5.12, 14.54], [-12.77, -7.69, 14.54], [-5.43, -1.96, 14.54], [-12.78, -4.5, 14.54], [-10.99, -7.07, 14.54], [-12.77, -9.58, 14.54], [-13.69, -5.14, 16.12], [-4.56, -7.69, 16.12], [-13.68, -10.25, 16.12], [-4.56, -2.55, 16.12], [-13.65, -7.1, 16.12], [-15.51, -9.64, 16.12], [-2.77, -1.93, 16.12], [-4.56, -4.45, 16.12], [-10.95, -0.0, 17.71], [-1.82, -2.56, 17.71], [-5.47, -5.12, 17.71], [-12.77, -7.69, 17.71], [-5.43, -1.96, 17.71], [-12.78, -4.5, 17.71], [-10.99, -7.07, 17.71], [-12.77, -9.58, 17.71], [-2.74, -5.14, 19.29], [-4.56, -7.69, 19.29], [-13.68, -10.25, 19.29], [-4.56, -2.55, 19.28], [-13.65, -7.09, 19.28], [-15.51, -9.63, 19.28], [-2.77, -1.93, 19.28], [-4.55, -4.45, 19.28], [-5.47, -10.26, 20.86], [-1.82, -2.55, 20.83], [-5.47, -5.12, 20.85], [-12.77, -7.69, 20.85], [-5.43, -1.96, 20.84], [-12.79, -4.49, 20.87], [-10.98, -7.07, 20.85], [-12.78, -9.59, 20.87], [-2.75, -5.14, 22.49], [-4.55, -7.68, 22.49], [-13.67, -10.22, 22.51], [-4.56, -2.54, 22.45], [-13.65, -7.08, 22.44], [-15.5, -9.61, 22.47], [-2.79, -1.92, 22.43], [-4.56, -4.44, 22.46], [-0.19, -0.08, 23.84], [-1.68, -2.67, 23.79], [-5.66, -5.21, 23.82], [-12.58, -7.74, 23.83], [-5.49, -1.91, 23.91], [-12.77, -4.5, 24.02], [-10.93, -7.01, 23.98], [-12.73, -9.51, 24.0], [-6.3, -8.63, 36.6], [-6.31, -6.37, 34.99], [-8.13, -7.52, 33.36], [-6.38, -8.62, 30.0], [-6.31, -6.32, 28.41], [-8.09, -7.32, 26.62], [-9.95, -8.63, 36.6], [-9.96, -6.37, 34.99], [-11.78, -7.52, 33.36], [-9.96, -8.53, 29.83], [-10.03, -6.15, 28.23], [-12.0, -7.43, 26.86], [-13.6, -8.63, 36.6], [-13.61, -6.37, 34.99], [-4.48, -7.52, 33.36], [-13.55, -8.86, 30.2], [-13.62, -6.68, 28.8], [-4.37, -7.48, 26.96], [-9.95, -1.78, 36.6], [-15.43, -9.8, 34.99], [-0.83, -0.67, 33.36], [-9.97, -1.92, 29.98], [-15.44, -9.81, 28.52], [-0.74, -0.51, 26.82], [-2.65, -1.78, 36.6], [-8.13, -9.8, 34.99], [-4.48, -0.67, 33.36], [-2.62, -1.63, 29.92], [-8.15, -9.53, 28.15], [-4.46, -0.44, 26.58], [-6.3, -1.78, 36.6], [-11.78, -9.8, 34.99], [-8.13, -0.67, 33.36], [-6.2, -1.78, 29.98], [-11.71, -9.79, 28.25], [-8.15, -0.74, 26.77], [-8.13, -5.2, 36.6], [-8.13, -2.95, 34.99], [-9.95, -4.1, 33.36], [-8.19, -5.21, 29.91], [-8.05, -2.83, 28.42], [-10.01, -4.06, 26.57], [-11.78, -5.2, 36.6], [-11.78, -2.95, 34.99], [-2.65, -4.1, 33.36], [-11.81, -5.15, 29.95], [-11.83, -2.85, 28.28], [-2.79, -3.91, 26.77], [-4.48, -5.2, 36.6], [-4.48, -2.95, 34.99], [-6.3, -4.1, 33.36], [-4.5, -5.32, 30.23], [-4.36, -3.21, 28.72], [-6.12, -4.03, 26.91]], "relaxed_positions_A": [[-8.41, -5.25, 6.85], [-9.87, -7.83, 6.86], [-2.92, -0.1, 6.85], [-9.86, -2.66, 6.88], [-8.2, -7.06, 6.71], [-10.07, -9.63, 6.6], [-8.24, -1.91, 6.66], [-10.05, -4.42, 6.64], [-10.98, -10.27, 8.17], [-7.28, -2.55, 8.18], [-10.97, -5.12, 8.17], [-7.29, -7.69, 8.2], [-10.92, -1.95, 8.23], [-7.3, -4.49, 8.21], [-5.52, -7.07, 8.22], [-7.31, -9.58, 8.21], [-8.22, -5.14, 9.82], [-10.03, -7.69, 9.83], [-8.21, -10.26, 9.83], [-10.03, -2.56, 9.83], [-8.17, -7.1, 9.81], [-10.05, -9.64, 9.79], [-8.24, -1.94, 9.8], [-10.04, -4.46, 9.79], [-5.48, -0.0, 11.38], [-7.3, -2.56, 11.38], [-10.94, -5.12, 11.38], [-7.3, -7.69, 11.38], [-10.91, -1.96, 11.38], [-7.3, -4.5, 11.38], [-5.51, -7.07, 11.38], [-7.29, -9.58, 11.38], [-8.21, -5.14, 12.96], [-10.04, -7.69, 12.96], [-8.2, -10.25, 12.96], [-10.04, -2.55, 12.96], [-8.17, -7.1, 12.96], [-10.04, -9.64, 12.96], [-8.25, -1.93, 12.96], [-10.03, -4.45, 12.96], [-5.48, -0.0, 14.54], [-7.3, -2.56, 14.54], [-10.94, -5.12, 14.54], [-7.3, -7.69, 14.54], [-10.91, -1.96, 14.54], [-7.3, -4.5, 14.54], [-5.51, -7.07, 14.54], [-7.29, -9.58, 14.54], [-8.21, -5.14, 16.12], [-10.04, -7.69, 16.12], [-8.2, -10.25, 16.12], [-10.04, -2.55, 16.12], [-8.17, -7.1, 16.12], [-10.04, -9.64, 16.12], [-8.25, -1.93, 16.12], [-10.03, -4.45, 16.12], [-5.48, -0.0, 17.71], [-7.3, -2.56, 17.71], [-10.94, -5.12, 17.71], [-7.3, -7.69, 17.71], [-10.91, -1.96, 17.71], [-7.3, -4.5, 17.71], [-5.51, -7.07, 17.71], [-7.29, -9.58, 17.71], [-8.21, -5.14, 19.29], [-10.04, -7.69, 19.29], [-8.21, -10.25, 19.29], [-10.03, -2.55, 19.28], [-8.17, -7.1, 19.28], [-10.04, -9.63, 19.29], [-8.25, -1.93, 19.28], [-10.03, -4.45, 19.29], [-10.96, -10.27, 20.87], [-7.29, -2.55, 20.84], [-10.96, -5.12, 20.86], [-7.29, -7.69, 20.85], [-10.91, -1.95, 20.84], [-7.31, -4.49, 20.86], [-5.5, -7.07, 20.86], [-7.3, -9.59, 20.86], [-8.24, -5.13, 22.47], [-10.01, -7.68, 22.47], [-8.22, -10.24, 22.48], [-10.03, -2.54, 22.44], [-8.17, -7.08, 22.44], [-10.04, -9.62, 22.47], [-8.27, -1.9, 22.43], [-10.04, -4.43, 22.45], [-5.59, -0.07, 23.93], [-7.18, -2.65, 23.8], [-11.03, -5.18, 23.91], [-7.19, -7.75, 23.89], [-10.95, -1.92, 23.92], [-7.36, -4.47, 24.02], [-5.53, -7.01, 24.0], [-7.3, -9.55, 23.99], [-2.94, -5.25, 6.85], [-4.39, -7.83, 6.86], [-8.39, -0.1, 6.85], [-4.38, -2.66, 6.88], [-13.67, -7.06, 6.71], [-15.55, -9.63, 6.6], [-2.76, -1.91, 6.66], [-4.57, -4.42, 6.64], [-5.5, -10.27, 8.17], [-1.81, -2.55, 8.18], [-5.49, -5.12, 8.17], [-12.76, -7.69, 8.2], [-5.44, -1.95, 8.23], [-12.78, -4.49, 8.21], [-10.99, -7.07, 8.22], [-12.78, -9.58, 8.21], [-2.75, -5.14, 9.82], [-4.56, -7.69, 9.83], [-13.69, -10.26, 9.83], [-4.55, -2.56, 9.83], [-13.64, -7.1, 9.81], [-15.53, -9.64, 9.79], [-2.76, -1.94, 9.8], [-4.57, -4.46, 9.79], [-10.95, -0.0, 11.38], [-1.82, -2.56, 11.38], [-5.47, -5.12, 11.38], [-12.77, -7.69, 11.38], [-5.43, -1.96, 11.38], [-12.78, -4.5, 11.38], [-10.99, -7.07, 11.38], [-12.77, -9.58, 11.38], [-13.69, -5.14, 12.96], [-4.56, -7.69, 12.96], [-13.68, -10.25, 12.96], [-4.56, -2.55, 12.96], [-13.65, -7.1, 12.96], [-15.51, -9.64, 12.96], [-2.77, -1.93, 12.96], [-4.56, -4.45, 12.96], [-10.95, -0.0, 14.54], [-1.82, -2.56, 14.54], [-5.47, -5.12, 14.54], [-12.77, -7.69, 14.54], [-5.43, -1.96, 14.54], [-12.78, -4.5, 14.54], [-10.99, -7.07, 14.54], [-12.77, -9.58, 14.54], [-13.69, -5.14, 16.12], [-4.56, -7.69, 16.12], [-13.68, -10.25, 16.12], [-4.56, -2.55, 16.12], [-13.65, -7.1, 16.12], [-15.51, -9.64, 16.12], [-2.77, -1.93, 16.12], [-4.56, -4.45, 16.12], [-10.95, -0.0, 17.71], [-1.82, -2.56, 17.71], [-5.47, -5.12, 17.71], [-12.77, -7.69, 17.71], [-5.43, -1.96, 17.71], [-12.78, -4.5, 17.71], [-10.99, -7.07, 17.71], [-12.77, -9.58, 17.71], [-2.74, -5.14, 19.29], [-4.56, -7.69, 19.29], [-13.68, -10.25, 19.29], [-4.56, -2.55, 19.28], [-13.65, -7.09, 19.28], [-15.51, -9.63, 19.28], [-2.77, -1.93, 19.28], [-4.55, -4.45, 19.28], [-5.47, -10.27, 20.85], [-1.82, -2.55, 20.84], [-5.47, -5.12, 20.85], [-12.77, -7.69, 20.85], [-5.43, -1.96, 20.84], [-12.79, -4.5, 20.88], [-10.98, -7.07, 20.86], [-12.77, -9.59, 20.87], [-2.75, -5.13, 22.5], [-4.55, -7.67, 22.5], [-13.68, -10.23, 22.5], [-4.57, -2.54, 22.45], [-13.65, -7.08, 22.45], [-15.5, -9.61, 22.46], [-2.79, -1.92, 22.44], [-4.55, -4.44, 22.46], [-0.18, -0.08, 23.82], [-1.68, -2.67, 23.8], [-5.65, -5.19, 23.84], [-12.59, -7.75, 23.84], [-5.5, -1.92, 23.91], [-12.77, -4.49, 24.04], [-10.93, -7.02, 23.99], [-12.75, -9.52, 24.02], [-6.25, -8.62, 36.77], [-6.26, -6.36, 35.16], [-8.08, -7.51, 33.54], [-6.39, -8.59, 30.03], [-6.33, -6.36, 28.4], [-8.1, -7.4, 26.69], [-9.9, -8.62, 36.77], [-9.91, -6.36, 35.16], [-11.73, -7.51, 33.54], [-9.94, -8.54, 29.86], [-10.01, -6.23, 28.26], [-12.02, -7.41, 26.87], [-13.55, -8.62, 36.77], [-13.56, -6.36, 35.16], [-4.43, -7.51, 33.54], [-13.54, -8.85, 30.16], [-13.63, -6.61, 28.78], [-4.42, -7.6, 26.95], [-9.9, -1.77, 36.77], [-15.38, -9.79, 35.16], [-0.78, -0.67, 33.54], [-9.95, -1.89, 30.02], [-15.46, -9.81, 28.55], [-0.74, -0.57, 26.86], [-2.6, -1.77, 36.77], [-8.08, -9.79, 35.16], [-4.43, -0.67, 33.54], [-2.57, -1.63, 30.0], [-8.14, -9.65, 28.22], [-4.49, -0.4, 26.61], [-6.25, -1.77, 36.77], [-11.73, -9.79, 35.16], [-8.08, -0.67, 33.54], [-6.23, -1.77, 29.96], [-11.76, -9.79, 28.28], [-8.15, -0.77, 26.77], [-8.08, -5.2, 36.77], [-8.08, -2.94, 35.16], [-9.91, -4.09, 33.54], [-8.19, -5.17, 29.91], [-8.09, -2.88, 28.39], [-9.98, -4.08, 26.66], [-11.73, -5.2, 36.77], [-11.73, -2.94, 35.16], [-2.6, -4.09, 33.54], [-11.76, -5.18, 29.98], [-11.8, -2.89, 28.33], [-2.83, -3.84, 26.84], [-4.43, -5.2, 36.77], [-4.43, -2.94, 35.16], [-6.26, -4.09, 33.54], [-4.53, -5.36, 30.23], [-4.38, -3.19, 28.79], [-6.15, -4.14, 26.91]], "largest_force_eV_per_A": 0.067}, "run_times": ["structure search with the learned potential PET-MAD and D3 (246 atoms): 591 s on 16 vCPUs (AMD EPYC).", "r²SCAN+rVV10 potentials and edges of a bulk crystal in our DFT code (8 atoms): 8 s on 16 vCPUs (Intel Xeon).", "HSE06 band edges of a bulk crystal in our DFT code (8 atoms): 14 s on 16 vCPUs (Intel Xeon).", "r²SCAN+rVV10 relaxation of a slab in our DFT code, 3 runs (54 to 246 atoms): 82 to 1,607 s each on 16 vCPUs (AMD EPYC, Intel Xeon).", "r²SCAN+rVV10 single point of a slab in our DFT code (246 atoms): 450 s on 60 vCPUs (Intel Xeon).", "r²SCAN+rVV10 single point of a slab in our DFT code, 2 runs (54 to 192 atoms): 79 to 219 s each on 16 vCPUs (AMD EPYC)."]}